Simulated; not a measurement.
{"material": "P6₃/mmc WS₂(0001) on R-3m YOF(0001)", "family": "junctions of semiconductors and insulators", "design": {"substrate": "YOF", "film": "WS2", "fit": 1}, "method": "One abrupt interface between two stoichiometric slabs in vacuum, at 0 K, with the film strained to the substrate. Indices are on the axes of each space group's standard setting. Each crystal was relaxed beforehand in r²SCAN+rVV10 in VASP. The learned potential PET-MAD ranked its faces and endings, and with D3 chose the arrangement, and but for magnetic metals and some other magnets set the film's thinning and inner displacements and each slab's far face, which DFT holds as they are. r²SCAN+rVV10 in our DFT code (PAW, 480 eV, dipole correction) relaxed up to 6 Å on each side of the interface, and the same atoms of each slab alone, for up to three pairs of endings. The values are those of the pair with the highest work of separation less the cost of its two cuts, which is the potential's less what the bare slabs gain in DFT. Band edges are those of the unstrained bulk crystals in HSE06, plus any spin–orbit shift from r²SCAN in VASP, lined up by the atoms' potentials in each slab's middle, and followed to the interface along any field there.", "check_against_measurements": {"summary": "The valence offsets were compared with published measurements on 103 pairs, whatever face was measured, and the conduction offsets on 40, many of them derived from measured gaps. They were 0.91 and 0.93 eV off (root mean square). Half of the valence offsets were within 0.38 eV, but 19 missed by over 1 eV, and the worst by 3.9 eV. Sorted afterwards, those with a face that is said to be made neutral by a partly filled plane, or with a warning of a field, did no better than predicting no change, and those with a gap of over 6 eV were about 1.2 eV off. The work and the dipole are unchecked. About a fifth of the library was added after this comparison: most of its magnets, ordered alloys and semimetals, every crystal of over 24 atoms, and those with Pr, Nd or a noble gas.", "properties": {"valence offset": {"bar": "missed, with a mean error in a change of 0.92 eV, against a bar of 0.35 and 1.76 for predicting no change", "least_change_taken_as_resolved": "0.95 eV"}, "conduction offset": {"bar": "missed, with a mean error in a change of 0.70 eV, against a bar of 0.35 and 1.42 for predicting no change", "least_change_taken_as_resolved": "0.95 eV"}}}, "known_limit": "Our DFT code often warns that a k-mesh, which is shifted off Γ, lacks the crystal's symmetry. For 107 bulk crystals with that warning, the HSE06 gaps were within 0.1 eV of VASP's. Its effect on the slabs is untested.", "warnings": ["Nothing tests how far the two crystals would react in time, or whether this interface could be grown. Other faces, endings or oxygen contents can give very different values."], "substrate": {"formula": "YOF", "space_group": "R-3m", "lattice_lengths_A": [3.786, 3.786, 18.832], "face": "(0001)", "cells_in_the_ending": 1, "outer_planes_before_relaxing": "F, Y at 1.0 Å, O at 1.6 Å", "on_the_relaxed_bare_face": "each element's outermost atom lies at a depth of 0.0 Å for F, 1.1 Å for Y and 1.6 Å for O", "hse06_gap_eV": 6.66, "r2scan_rvv10_gap_without_spin_orbit_coupling_eV": 5.47, "spin_orbit_coupling_included": true, "bare_ionisation_energy_eV": 7.53, "bare_electron_affinity_eV": 0.87}, "film": {"formula": "WS2", "space_group": "P6_3/mmc", "lattice_lengths_A": [3.167, 3.167, 12.419], "face": "(0001)", "cells_in_the_ending": 1, "outer_planes_before_relaxing": "S, W at 1.6 Å", "on_the_relaxed_bare_face": "each element's outermost atom lies at a depth of 0.0 Å for S and 1.5 Å for W", "note": "The lattice lengths are the unstrained crystal's, and the bare levels the strained film's.", "hse06_gap_eV": 1.5, "r2scan_rvv10_gap_without_spin_orbit_coupling_eV": 1.11, "spin_orbit_coupling_included": true, "bare_ionisation_energy_eV": 5.64, "bare_electron_affinity_eV": 4.14}, "fit": "4 cells of WS₂(0001) on 3 of YOF(0001), with [2-1-10] along [10-10], in 37.2 Å² and 102 atoms; the film is strained by +3.5% and +3.5% in the plane and −1.2% along its normal", "values": {"valence_offset_eV": 1.9, "conduction_offset_eV": -3.25, "work_of_separation_J_per_m2": 0.27, "shortest_distance_across_A": 2.91, "interface_dipole_eV": 0.01, "alignment": "straddling (type I), with the lower conduction edge in WS₂ and the higher valence edge in WS₂"}, "standard_errors": {}, "definitions": {"valence_offset_eV": "The film's valence edge less the substrate's.", "conduction_offset_eV": "The film's conduction edge less the substrate's.", "work_of_separation_J_per_m2": "The energy to part the interface into two relaxed slabs, with the film still strained.", "shortest_distance_across_A": "The shortest distance between an atom of the substrate and one of the film.", "interface_dipole_eV": "How far joining raises the film's levels against the substrate's, from where a common vacuum level puts them."}, "search": ["the learned potential PET-MAD, with D3's dispersion, relaxed 32 placings, and has a work of separation of 0.30 J/m² for this one", "YOF ends, before relaxing and in one cell of its face, in F, Y at 1.0 Å, O at 1.6 Å", "WS₂ ends, before relaxing and in one cell of its face, in S, W at 1.6 Å"], "other_endings": [], "bonding": "shortest distance across 2.91 Å (S–F, the film's atom first); contacts within 1.17 times their covalent radii and 0.7 Å of both atoms' shortest: none", "structure": {"cell_A": [[0.0, 6.558, 0.0], [-5.679, -3.279, 0.0], [0.0, 0.0, 56.0]], "symbols": "F Y O O Y F F Y O O Y F F Y O O Y F F Y O O Y F F Y O O Y F F Y O O Y F F Y O O Y F F Y O O Y F F Y O O Y F S W S S W S S W S S W S S W S S W S S W S S W S S W S S W S S W S S W S S W S S W S S W S S W S", "substrate_atoms": 54, "positions_from_the_learned_potential_A": [[-1.89, 1.1, 7.14], [-3.79, 2.19, 8.2], [-3.78, 0.0, 8.77], [-3.79, 2.19, 10.46], [-0.0, 0.0, 11.02], [-1.89, 1.09, 12.08], [-1.89, 3.28, 13.43], [-1.89, 1.09, 14.48], [-3.79, 2.19, 15.04], [-1.89, 1.09, 16.75], [-3.79, 2.19, 17.31], [-3.79, 0.0, 18.36], [-3.79, 2.18, 19.75], [-0.01, -0.0, 20.79], [-1.9, 1.09, 21.36], [-1.9, 3.28, 23.05], [-1.9, 1.09, 23.61], [-3.8, 2.15, 24.63], [-3.78, -2.18, 7.14], [-5.68, -1.09, 8.2], [-5.68, 3.28, 8.77], [-5.68, -1.09, 10.46], [-1.89, 3.28, 11.02], [-3.79, 4.37, 12.08], [-3.79, -0.0, 13.43], [-3.79, 4.37, 14.48], [-5.68, -1.09, 15.04], [-3.79, 4.37, 16.75], [-5.68, -1.09, 17.31], [-5.68, 3.28, 18.36], [-0.0, 2.19, 19.75], [-1.9, 3.28, 20.79], [-3.79, 4.37, 21.35], [-3.79, -0.0, 23.03], [-3.79, -2.18, 23.61], [-5.67, -1.08, 24.66], [-5.68, 1.1, 7.14], [-1.89, 5.46, 8.2], [-1.89, 3.28, 8.77], [-1.89, -1.09, 10.46], [-3.79, 0.0, 11.02], [-5.68, 1.09, 12.08], [-0.0, 6.56, 13.43], [-5.68, 1.09, 14.48], [-1.89, 5.46, 15.04], [-0.0, 4.37, 16.75], [-1.89, 5.46, 17.31], [-1.89, 3.28, 18.36], [-1.9, -1.09, 19.75], [-3.79, 0.0, 20.79], [-0.01, 4.37, 21.35], [-0.01, 0.0, 23.05], [-0.0, 4.37, 23.61], [-1.92, -1.07, 24.66], [-2.91, 1.24, 48.86], [-3.86, 2.88, 47.33], [-2.91, 1.24, 45.8], [-3.86, 2.87, 42.73], [-2.91, 1.23, 41.2], [-3.86, 2.87, 39.67], [-2.91, 1.23, 36.6], [-3.86, 2.87, 35.06], [-2.91, 1.23, 33.53], [-3.8, 2.87, 30.45], [-2.86, 1.23, 28.92], [-3.8, 2.88, 27.41], [-2.91, 4.52, 48.86], [-3.86, -0.4, 47.33], [-2.91, 4.52, 45.8], [-3.86, -0.41, 42.73], [-2.91, 4.51, 41.2], [-3.86, -0.41, 39.67], [-2.91, 4.51, 36.6], [-3.86, -0.41, 35.06], [-2.91, 4.51, 33.53], [-3.8, -0.41, 30.44], [-2.85, 4.52, 28.92], [-3.8, -0.41, 27.39], [-0.07, 2.88, 48.86], [-1.02, 4.52, 47.33], [-0.07, 2.88, 45.8], [-1.02, 4.51, 42.73], [-0.07, 2.87, 41.2], [-1.02, 4.51, 39.67], [-0.07, 2.87, 36.6], [-1.02, 4.51, 35.06], [-0.07, 2.87, 33.53], [-0.96, 4.5, 30.44], [-0.02, 2.86, 28.91], [-0.95, 4.5, 27.39], [-0.07, 6.16, 48.86], [-1.02, 1.24, 47.33], [-0.07, 6.16, 45.8], [-1.02, 1.23, 42.73], [-0.07, 6.15, 41.2], [-1.02, 1.23, 39.67], [-0.07, 6.15, 36.6], [-1.02, 1.23, 35.06], [-0.07, 6.15, 33.53], [-0.97, 1.23, 30.44], [-0.02, 6.15, 28.92], [-0.97, 1.22, 27.39]], "relaxed_positions_A": [[-1.89, 1.1, 7.14], [-3.79, 2.19, 8.2], [-3.78, 0.0, 8.77], [-3.79, 2.19, 10.46], [-0.0, 0.0, 11.02], [-1.89, 1.09, 12.08], [-1.89, 3.28, 13.43], [-1.89, 1.09, 14.48], [-3.79, 2.19, 15.04], [-1.89, 1.09, 16.75], [-3.79, 2.19, 17.31], [-3.79, 0.0, 18.36], [-3.79, 2.18, 19.72], [-0.0, -0.0, 20.77], [-1.89, 1.09, 21.33], [-1.9, 3.28, 23.02], [-1.9, 1.09, 23.58], [-3.79, 2.15, 24.6], [-3.78, -2.18, 7.14], [-5.68, -1.09, 8.2], [-5.68, 3.28, 8.77], [-5.68, -1.09, 10.46], [-1.89, 3.28, 11.02], [-3.79, 4.37, 12.08], [-3.79, 0.0, 13.43], [-3.79, 4.37, 14.48], [-5.68, -1.09, 15.04], [-3.79, 4.37, 16.75], [-5.68, -1.09, 17.31], [-5.68, 3.28, 18.36], [-0.0, 2.19, 19.72], [-1.9, 3.28, 20.77], [-3.79, 4.37, 21.33], [-3.79, -0.01, 23.0], [-3.79, -2.18, 23.58], [-5.67, -1.08, 24.63], [-5.68, 1.1, 7.14], [-1.89, 5.46, 8.2], [-1.89, 3.28, 8.77], [-1.89, -1.09, 10.46], [-3.79, 0.0, 11.02], [-5.68, 1.09, 12.08], [0.0, 6.56, 13.43], [-5.68, 1.09, 14.48], [-1.89, 5.46, 15.04], [0.0, 4.37, 16.75], [-1.89, 5.46, 17.31], [-1.89, 3.28, 18.36], [-1.9, -1.09, 19.72], [-3.79, -0.0, 20.77], [-0.01, 4.37, 21.33], [-0.0, 0.0, 23.02], [-0.0, 4.37, 23.58], [-1.92, -1.08, 24.64], [-2.87, 1.24, 48.89], [-3.81, 2.88, 47.36], [-2.87, 1.24, 45.83], [-3.81, 2.87, 42.77], [-2.86, 1.23, 41.24], [-3.81, 2.87, 39.7], [-2.87, 1.23, 36.63], [-3.81, 2.87, 35.1], [-2.86, 1.23, 33.56], [-3.8, 2.88, 30.46], [-2.86, 1.24, 28.93], [-3.81, 2.89, 27.42], [-2.87, 4.52, 48.89], [-3.81, -0.4, 47.36], [-2.87, 4.52, 45.83], [-3.81, -0.41, 42.77], [-2.86, 4.51, 41.24], [-3.81, -0.41, 39.7], [-2.87, 4.51, 36.63], [-3.81, -0.41, 35.1], [-2.86, 4.51, 33.56], [-3.81, -0.4, 30.46], [-2.85, 4.52, 28.93], [-3.81, -0.4, 27.4], [-0.03, 2.88, 48.89], [-0.97, 4.52, 47.36], [-0.03, 2.88, 45.83], [-0.97, 4.51, 42.77], [-0.02, 2.87, 41.24], [-0.97, 4.51, 39.7], [-0.03, 2.87, 36.63], [-0.97, 4.51, 35.1], [-0.03, 2.87, 33.56], [-0.96, 4.51, 30.46], [-0.02, 2.87, 28.93], [-0.95, 4.5, 27.4], [-0.03, 6.16, 48.89], [-0.97, 1.24, 47.36], [-0.03, 6.16, 45.83], [-0.97, 1.23, 42.77], [-0.02, 6.15, 41.24], [-0.97, 1.23, 39.7], [-0.03, 6.15, 36.63], [-0.97, 1.23, 35.1], [-0.03, 6.15, 33.56], [-0.97, 1.23, 30.46], [-0.02, 6.15, 28.93], [-0.98, 1.23, 27.4]], "largest_force_eV_per_A": 0.024}, "run_times": ["structure search with the learned potential PET-MAD and D3 (102 atoms): 147 s on 16 vCPUs (AMD EPYC).", "r²SCAN+rVV10 potentials and edges of a bulk crystal in our DFT code, 2 runs (6 atoms): 7 to 11 s each on 16 vCPUs (AMD EPYC).", "HSE06 band edges of a bulk crystal in our DFT code, 2 runs (6 atoms): 9 to 10 s each on 16 vCPUs (AMD EPYC).", "r²SCAN+rVV10 relaxation of a slab in our DFT code, 3 runs (48 to 102 atoms): 47 to 181 s each on 16 vCPUs (AMD EPYC).", "r²SCAN+rVV10 single point of a slab in our DFT code, 3 runs (48 to 102 atoms): 19 to 114 s each on 16 vCPUs (AMD EPYC, Intel Xeon)."]}